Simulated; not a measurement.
{"material": "Pm-3m PrCd(110) on P-3m1 BaMg₂P₂(0001)", "family": "metals on semiconductors and insulators", "design": {"substrate": "BaMg2P2", "film": "PrCd", "fit": 1}, "method": "One abrupt interface between two stoichiometric slabs in vacuum, at 0 K, with the film strained to the substrate. Indices are on the axes of each space group's standard setting. Each crystal was relaxed beforehand in r²SCAN+rVV10 in VASP. The learned potential PET-MAD ranked its faces and endings, and with D3 chose the arrangement, and but for magnetic metals and some other magnets set the film's thinning and inner displacements and each slab's far face, which DFT holds as they are. r²SCAN+rVV10 in our DFT code (PAW, 480 eV, dipole correction) relaxed up to 6 Å on each side of the interface, and the same atoms of each slab alone, for up to three pairs of endings. The values are those of the pair with the highest work of separation less the cost of its two cuts, which is the potential's less what the bare slabs gain in DFT. Band edges are those of the unstrained bulk crystals in HSE06, plus any spin–orbit shift from r²SCAN in VASP, lined up by the atoms' potentials in each slab's middle, and followed to the interface along any field there.", "check_against_measurements": {"summary": "The barriers were compared with published measurements on 249 pairs, whatever face was measured and with a pair's two barriers related by its measured gap, and were 0.45 eV off for electrons and 0.53 for holes (root mean square), with the largest misses on wide gaps. Their differences between two substrates under one metal beat predicting none, though for electrons only narrowly without the gaps of over 5 eV, but those between two metals on one substrate didn't: they were 0.44 eV off against 0.38, though 70% of those measured at 0.2 eV or more had the right sign. The works were compared with those of 62 pairs, mostly from liquid drops on ceramics or glass and then raised by 28% (the median by which the solid metals' calculated surface energies exceed their liquids' measured surface tensions), and were 0.76 J/m² too high on average, most of all on nitrides, SiC and diamond, and their differences were worse than predicting none (1.04 against 0.54 J/m²). The dipole is unchecked. Where two metals' barriers were calculated to differ by 0.65 eV or more, the measured difference was typically a third of that, so a ranking of metals is the calculation's, and may not hold in real contacts. The 25 electron barriers that were calculated at 0.6 eV or less, with 1.5 eV or more for holes, were 0.5 eV too low on average. About a fifth of the library was added after this comparison: most of its magnets, ordered alloys and semimetals, every crystal of over 24 atoms, and those with Pr, Nd or a noble gas. Eleven electron barriers with those metals, seven of them Cr's, were then 0.77 eV off, or 0.43 without Cr on BN, which was 2.2 eV too low. Three more were stopped unfinished.", "properties": {"electron barrier": {"bar": "missed, with an error in a change of substrate of 0.63 eV, against a bar of 0.40 and 1.31 for predicting no change", "least_change_taken_as_resolved": "0.65 eV"}, "hole barrier": {"bar": "missed, with an error in a change of substrate of 0.80 eV, against a bar of 0.40 and 1.71 for predicting no change", "least_change_taken_as_resolved": "0.8 eV"}}, "failed": {"a barrier's change between two metals on one substrate": "an error of 0.44 eV, against a bar of 0.40 and 0.38 for predicting no change", "work of separation": "an error in a change of 1.04 J/m², against a bar of 0.45 and 0.54 for predicting no change"}}, "known_limit": "Against measurements of liquid metals on crystals with a gap, this method's works of separation did worse than predicting no change. They are those of ideal, clean faces, and can be many times the measured ones, above all on diamond, SiC and nitrides.", "warnings": ["The 4f electrons of Pr are held in the core, as for a trivalent atom, by pslibrary's PAW files with an added f projector that was set by agreement with VASP.", "Nothing tests how far the two crystals would react in time, or whether this interface could be grown. Other faces, endings or oxygen contents can give very different values."], "substrate": {"formula": "BaMg2P2", "space_group": "P-3m1", "lattice_lengths_A": [4.35, 4.35, 7.578], "face": "(0001)", "cells_in_the_ending": 1, "outer_planes_before_relaxing": "Mg, P at 0.8 Å, Ba at 2.9 Å", "on_the_relaxed_bare_face": "each element's outermost atom lies at a depth of 0.0 Å for Mg, 0.6 Å for P and 2.7 Å for Ba", "hse06_gap_eV": 1.76, "r2scan_rvv10_gap_without_spin_orbit_coupling_eV": 1.44, "spin_orbit_coupling_included": true, "bare_ionisation_energy_eV": 4.38, "bare_electron_affinity_eV": 2.63}, "film": {"formula": "PrCd", "space_group": "Pm-3m", "lattice_lengths_A": [3.85, 3.85, 3.85], "face": "(110)", "cells_in_the_ending": 1, "outer_planes_before_relaxing": "PrCd, PrCd at 2.7 Å", "on_the_relaxed_bare_face": "each element's outermost atom lies at a depth of 0.0 Å for Pr and 0.0 Å for Cd", "note": "The lattice lengths are the unstrained crystal's, and the bare levels the strained film's.", "bare_work_function_eV": 3.51}, "fit": "4 cells of PrCd(110) on 5 of BaMg₂P₂(0001), with [001] along [1-100], in 81.9 Å² and 115 atoms; the film is strained by −0.1% and −2.1% in the plane and +1.7% along its normal", "values": {"electron_barrier_eV": 0.36, "hole_barrier_eV": 1.4, "work_of_separation_J_per_m2": 1.3, "shortest_distance_across_A": 2.89, "interface_dipole_eV": 0.52}, "standard_errors": {}, "definitions": {"electron_barrier_eV": "The substrate's conduction edge less the Fermi level.", "hole_barrier_eV": "The Fermi level less the substrate's valence edge.", "work_of_separation_J_per_m2": "The energy to part the interface into two relaxed slabs, with the film still strained.", "shortest_distance_across_A": "The shortest distance between an atom of the substrate and one of the film.", "interface_dipole_eV": "How far joining raises the film's levels against the substrate's, from where a common vacuum level puts them."}, "search": ["the learned potential PET-MAD, with D3's dispersion, relaxed 32 placings, and has a work of separation of 1.33 J/m² for this one", "BaMg₂P₂ ends, before relaxing and in one cell of its face, in Mg, P at 0.8 Å, Ba at 2.9 Å", "PrCd ends, before relaxing and in one cell of its face, in PrCd, PrCd at 2.7 Å", "the potential has no spin, and was given La in place of Pr"], "other_endings": [], "bonding": "shortest distance across 2.89 Å (Cd–Mg, the film's atom first); contacts within 1.17 times their covalent radii and 0.7 Å of both atoms' shortest: Cd–Mg 4.9 per nm² at 2.89–3.01 Å, Pr–P 6.1 per nm² at 2.99–3.40 Å, Pr–Mg 9.8 per nm² at 3.05–3.40 Å", "structure": {"cell_A": [[0.0, 7.534, 0.0], [-10.875, -3.767, 0.0], [0.0, 0.0, 48.0]], "symbols": "Mg P Ba P Mg Mg P Ba P Mg Mg P Ba P Mg Mg P Ba P Mg Mg P Ba P Mg Mg P Ba P Mg Mg P Ba P Mg Mg P Ba P Mg Mg P Ba P Mg Mg P Ba P Mg Mg P Ba P Mg Mg P Ba P Mg Mg P Ba P Mg Mg P Ba P Mg Mg P Ba P Mg Pr Cd Pr Cd Pr Cd Pr Cd Pr Cd Pr Cd Pr Cd Pr Cd Pr Cd Pr Cd Pr Cd Pr Cd Pr Cd Pr Cd Pr Cd Pr Cd Pr Cd Pr Cd Pr Cd Pr Cd", "substrate_atoms": 75, "positions_from_the_learned_potential_A": [[-6.53, 1.26, 6.69], [-8.7, 2.51, 7.24], [-8.7, 0.0, 9.42], [-6.52, 1.26, 11.51], [-8.7, 2.51, 12.27], [-6.52, 1.26, 14.12], [-8.7, 2.51, 14.88], [-8.7, 0.0, 16.98], [-6.52, 1.26, 19.09], [-8.7, 2.51, 19.84], [-6.52, 1.26, 21.7], [-8.7, 2.51, 22.46], [-8.68, -0.02, 24.54], [-6.37, 1.2, 26.61], [-8.43, 2.48, 27.35], [-2.18, 1.26, 6.69], [-4.35, 2.51, 7.24], [-4.35, 0.0, 9.42], [-2.17, 1.26, 11.51], [-4.35, 2.51, 12.27], [-2.17, 1.26, 14.12], [-4.35, 2.51, 14.88], [-4.35, 0.0, 16.98], [-2.17, 1.26, 19.09], [-4.35, 2.51, 19.84], [-2.17, 1.26, 21.7], [-4.35, 2.51, 22.46], [-4.35, -0.04, 24.51], [-2.32, 1.19, 26.6], [-4.34, 2.69, 27.1], [-4.36, 5.02, 6.69], [-6.53, -1.26, 7.24], [-6.52, 3.77, 9.42], [-4.35, 5.02, 11.51], [-6.52, -1.26, 12.27], [-4.35, 5.02, 14.12], [-6.52, -1.26, 14.88], [-6.52, 3.77, 16.98], [-4.35, 5.02, 19.09], [-6.52, -1.26, 19.84], [-4.35, 5.02, 21.7], [-6.52, -1.26, 22.46], [-6.55, 3.8, 24.49], [-4.35, 5.23, 26.9], [-6.76, -1.27, 27.54], [-8.71, -2.51, 6.69], [-0.0, 2.51, 7.24], [-10.87, -3.76, 9.42], [-8.7, -2.51, 11.51], [-0.0, 2.51, 12.27], [-8.7, -2.51, 14.12], [-0.0, 2.51, 14.88], [0.0, 0.0, 16.98], [-8.7, -2.51, 19.09], [-0.0, 2.51, 19.84], [-8.7, -2.51, 21.7], [-0.0, 2.51, 22.46], [-0.02, 7.51, 24.54], [-8.84, -2.54, 26.77], [-0.28, 2.49, 27.34], [-0.01, 5.02, 6.69], [-2.18, 6.28, 7.24], [-2.17, 3.77, 9.42], [-0.0, 5.02, 11.51], [-2.17, 6.28, 12.27], [-0.0, 5.02, 14.12], [-2.17, 6.28, 14.88], [-2.17, 3.77, 16.98], [-0.0, 5.02, 19.09], [-2.17, 6.28, 19.84], [-0.0, 5.02, 21.7], [-2.17, 6.28, 22.46], [-2.15, 3.8, 24.47], [-10.73, 1.23, 26.77], [-1.94, 6.26, 27.54], [-4.35, 0.85, 41.31], [-1.63, 6.5, 41.03], [-1.63, 0.84, 38.3], [-4.35, -1.04, 38.6], [-4.34, 0.84, 35.58], [-1.62, 6.5, 35.58], [-1.59, 0.93, 32.94], [-4.35, -0.86, 32.49], [-4.35, 0.43, 29.2], [-1.66, 6.66, 30.42], [-9.79, -2.92, 41.31], [-7.07, 2.73, 41.03], [-7.07, 4.61, 38.3], [-9.79, 2.73, 38.6], [-9.78, -2.92, 35.58], [-7.06, 2.73, 35.58], [-6.97, 4.49, 32.85], [-9.89, 2.72, 32.56], [-9.46, -2.92, 29.75], [-7.05, 2.37, 30.04], [-4.35, 4.62, 41.31], [-1.63, 2.73, 41.03], [-1.63, 4.61, 38.3], [-4.35, 2.73, 38.6], [-4.34, 4.61, 35.58], [-1.62, 2.73, 35.58], [-1.73, 4.49, 32.85], [-4.36, 2.4, 32.23], [-4.36, 4.65, 29.83], [-1.66, 2.37, 30.02], [-9.79, 0.85, 41.31], [-7.07, -1.04, 41.03], [-7.07, 0.84, 38.3], [-9.79, -1.04, 38.6], [-9.78, 0.84, 35.58], [-7.06, -1.04, 35.58], [-7.11, 0.91, 32.95], [-9.69, -1.06, 32.56], [-10.12, 0.84, 29.75], [-7.05, -0.87, 30.42]], "relaxed_positions_A": [[-6.53, 1.26, 6.69], [-8.7, 2.51, 7.24], [-8.7, 0.0, 9.42], [-6.52, 1.26, 11.51], [-8.7, 2.51, 12.27], [-6.52, 1.26, 14.12], [-8.7, 2.51, 14.88], [-8.7, 0.0, 16.98], [-6.52, 1.26, 19.09], [-8.7, 2.51, 19.84], [-6.52, 1.26, 21.7], [-8.7, 2.51, 22.46], [-8.68, -0.0, 24.59], [-6.39, 1.21, 26.63], [-8.46, 2.51, 27.37], [-2.18, 1.26, 6.69], [-4.35, 2.51, 7.24], [-4.35, 0.0, 9.42], [-2.17, 1.26, 11.51], [-4.35, 2.51, 12.27], [-2.17, 1.26, 14.12], [-4.35, 2.51, 14.88], [-4.35, 0.0, 16.98], [-2.17, 1.26, 19.09], [-4.35, 2.51, 19.84], [-2.17, 1.26, 21.7], [-4.35, 2.51, 22.46], [-4.35, -0.03, 24.56], [-2.31, 1.21, 26.63], [-4.34, 2.69, 27.15], [-4.36, 5.02, 6.69], [-6.53, -1.26, 7.24], [-6.52, 3.77, 9.42], [-4.35, 5.02, 11.51], [-6.52, -1.26, 12.27], [-4.35, 5.02, 14.12], [-6.52, -1.26, 14.88], [-6.52, 3.77, 16.98], [-4.35, 5.02, 19.09], [-6.52, -1.26, 19.84], [-4.35, 5.02, 21.7], [-6.52, -1.26, 22.46], [-6.56, 3.8, 24.52], [-4.35, 5.19, 26.87], [-6.73, -1.27, 27.53], [-8.71, -2.51, 6.69], [-0.0, 2.51, 7.24], [-10.87, -3.76, 9.42], [-8.7, -2.51, 11.51], [0.0, 2.51, 12.27], [-8.7, -2.51, 14.12], [0.0, 2.51, 14.88], [0.0, 0.0, 16.98], [-8.7, -2.51, 19.09], [0.0, 2.51, 19.84], [-8.7, -2.51, 21.7], [0.0, 2.51, 22.46], [-0.02, 7.53, 24.59], [-8.85, -2.52, 26.78], [-0.23, 2.51, 27.38], [-0.01, 5.02, 6.69], [-2.18, 6.28, 7.24], [-2.17, 3.77, 9.42], [0.0, 5.02, 11.51], [-2.17, 6.28, 12.27], [0.0, 5.02, 14.12], [-2.17, 6.28, 14.88], [-2.17, 3.77, 16.98], [0.0, 5.02, 19.09], [-2.17, 6.28, 19.84], [0.0, 5.02, 21.7], [-2.17, 6.28, 22.46], [-2.14, 3.8, 24.52], [-10.72, 1.24, 26.79], [-1.97, 6.26, 27.54], [-4.37, 0.82, 41.24], [-1.65, 6.47, 40.96], [-1.65, 0.81, 38.23], [-4.37, -1.06, 38.53], [-4.36, 0.82, 35.51], [-1.65, 6.47, 35.51], [-1.6, 0.9, 32.89], [-4.37, -0.83, 32.45], [-4.35, 0.46, 29.24], [-1.66, 6.64, 30.39], [-9.81, -2.95, 41.24], [-7.09, 2.7, 40.96], [-7.09, 4.58, 38.23], [-9.81, 2.7, 38.53], [-9.8, -2.95, 35.51], [-7.08, 2.7, 35.51], [-6.98, 4.49, 32.79], [-9.92, 2.71, 32.59], [-9.48, -2.93, 29.79], [-7.03, 2.34, 30.01], [-4.37, 4.59, 41.24], [-1.65, 2.7, 40.96], [-1.65, 4.58, 38.23], [-4.37, 2.7, 38.53], [-4.36, 4.58, 35.51], [-1.65, 2.7, 35.51], [-1.77, 4.5, 32.78], [-4.37, 2.35, 32.23], [-4.36, 4.63, 29.81], [-1.67, 2.36, 30.01], [-9.81, 0.82, 41.24], [-7.09, -1.07, 40.96], [-7.09, 0.81, 38.23], [-9.81, -1.06, 38.53], [-9.8, 0.82, 35.51], [-7.08, -1.07, 35.51], [-7.15, 0.9, 32.87], [-9.7, -1.09, 32.59], [-10.08, 0.83, 29.8], [-7.04, -0.9, 30.38]], "largest_force_eV_per_A": 0.029}, "run_times": ["structure search with the learned potential PET-MAD and D3 (115 atoms): 178 s on 16 vCPUs (AMD EPYC).", "r²SCAN+rVV10 potentials and edges of a bulk crystal in our DFT code (5 atoms): 4 s on 16 vCPUs (AMD EPYC).", "HSE06 band edges of a bulk crystal in our DFT code (5 atoms): 8 s on 16 vCPUs (AMD EPYC).", "r²SCAN+rVV10 relaxation of a slab in our DFT code, 3 runs (40 to 115 atoms): 61 to 264 s each on 16 vCPUs (Intel Xeon).", "r²SCAN+rVV10 single point of a slab in our DFT code, 3 runs (40 to 115 atoms): 79 to 810 s each on 16 vCPUs (Intel Xeon)."]}